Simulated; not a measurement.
{"film": "amorphous In–Ga oxide (In:Ga = 1:2)", "defect": "two H in an oxygen vacancy", "series": "Pairs of H in oxygen vacancies in amorphous In–Ga oxide (In:Ga = 1:2), from site to site", "method": "Plane-wave PAW DFT in our DFT code, at the one k-point (¼, ¼, ¼) and at the film's own fixed lattice. r²SCAN found the structures, with the middle of a smooth cutoff at 330 eV in the searches and then at 540 eV. HSE06, DD-PBE0 and HISS are single points at those structures, at 510 eV. DD-PBE0 has 1/ε∞ = 0.284 of exact exchange, by the film's calculated ε∞, and HISS is a double range-separated hybrid. An even number of electrons was relaxed without spin, and then tested for a lower magnetic state in r²SCAN, but in the hybrids only at saddles with a narrow gap. \"HSE06, relaxed\" is no single point, but has each structure converged again in HSE06. At each charge DFT relaxed starting structures about the site, and for a full shell that stayed there a learned potential proposed more. The lowest form at the site was taken, which needn't be the lowest in the cell. Where hops were searched, it then settled, step by step, into any lower minimum that it reaches with its electrons kept, either over less than 0.2 eV or, if that minimum is no hop away, by a way no higher than its lowest hop. Values are for the settled form unless they say otherwise. At charge 0 only forms with both H on metals were searched, and others may lie lower. At +2, which was searched less widely, the pair is H₂, or one H on metal with a hydroxyl near it. A hop moves an O or H by over 1.5 Å to another site, or changes what an H is bonded to. It keeps any trapped electrons at every minimum and saddle on its way, and in r²SCAN has a barrier back of at least 0.15 eV. Its barrier is r²SCAN's highest saddle over the start, with no zero-point energy or correction for images. Where it has several, those within 0.1 eV of that one were tested too, and some lower ones, as where its prefactor is large. Its rate adds the waiting time over any of them that lengthens the wait by a quarter or more in some method. An untested one may still be the slowest. A rate is along that one way, and counts no time in any minimum but the start. A hop's end may fall further. A single hop may be undone, so these aren't the activation energies of diffusion. Climbing-image nudged elastic bands (NEBs) ran towards the likeliest neighbouring minima. A saddle was sought at each hump, and any that converged was relaxed down both sides, until saddles, or NEBs with no hump, joined the two ends, or a few rounds had run. The lowest hops found are given, with each sort of end in turn. Rates are from harmonic transition-state theory with quantum modes and no thermal expansion, times Skodje and Truhlar's tunnelling factor for a parabolic barrier. A prefactor is one saddle's rate divided by exp(−barrier/kT), so it includes the zero-point energy, which the barrier leaves out. Every method's rate has r²SCAN's prefactor, in which any other mode within 15 cm⁻¹ of zero counts as 15. The modes are the whole cell's, at the lower cutoff. Structures and charges are r²SCAN's. In, Ga and Zn count as bonded to O within 2.65, 2.35 and 2.5 Å, and to H within 2.45, 2.2 and 2.25. A bond to O is broken or made if it passes that by 0.15 Å on both sides. Coordinates are in Å from the O, the vacant site, the H or the middle of two H.", "film's_making": "The film is modelled by 8 cubic, periodic and stoichiometric cells of 180 atoms, with no surface and no hydrogen of their own. A learned potential cooled each from a melt, at 10 K/ps from 1,900 to 700 K, at no pressure. r²SCAN relaxed the cells to zero pressure, though a cube keeps a shear stress of about 1 GPa, and aged them: it put a vacancy (neutral, and +2) or a proton at each O, or a hydride beside each metal atom, relaxed, undid that and relaxed again, and kept any form that was over 0.04 eV lower with no O–O or metal–metal bond. A wider search can still find lower ones. A sputtered or ALD film isn't made so, and its structure may differ.", "known_errors": "At 34 sites r²SCAN's search was repeated with twice the effort and another seed. Of their 50 lowest barriers, 37 stayed within 0.05 eV. The rest moved by a median of 24%, and three several-fold, mostly as the defect began in another form. At the full cutoff and with opposite finite differences, 12 hops' r²SCAN prefactors moved by 0.08 of a decade (root mean square; 20%), but the harmonic approximation itself wasn't tested. Converged again in cells eight times as large, in r²SCAN at the lower cutoff, 61 barriers moved by 0.10 eV (root mean square; 12% of their mean), and most where the defect rearranges the film widely. Nine more had saddles whose filled level lay over r²SCAN's conduction edge or within 0.3 eV of it, and at least four of those ionised. Even with their electrons kept at the defect, the nine fell by 25% on average (17% in HSE06 at those structures), and two by over 75%. At the same structures, 31 r²SCAN barriers differed in VASP by 0.05 eV (root mean square; 6%). Against the RPA at the same structures, 36 barriers of defects with H were on average 12% lower in r²SCAN, and 7 to 8% in HSE06 and DD-PBE0, while HISS's scattered by 12%. For 24 of bare vacancies, the root mean square difference was 5% in HSE06 and DD-PBE0, 10% in r²SCAN and 14% in HISS.", "lab_check": "We found no measured barrier or rate that is known to be this defect's, so these values are unchecked. Models of films' anneals and transistors' drift that were built on like calculations have missed their tests against measurements.", "cell": {"atoms": "In24 Ga48 O108", "side_Å": 13.07, "film's_density_g/cm³": 5.82}, "site": "cell 6, site 92 (Ga2), an O that was chosen at random, apart from its cell's others", "charges": [{"charge": "0", "start": {"vacant_O_site_in_the_perfect_film": {"its_metals_(and_how_many_O_each_has)": "Ga at 1.79 Å (4 O), Ga at 1.83 Å (4 O)", "Bader_charge_e": -1.3, "electron's_potential_energy_over_the_mean_at_O_eV": 0.37}, "hydrogen_is": "two H on metals", "hydrogen": [{"nearest_O_Å": 2.481, "its_metals": "Ga at 1.55 Å (3 O)", "other_H_Å": 2.424, "Bader_charge_e": -0.43}, {"nearest_O_Å": 2.431, "its_metals": "Ga at 1.53 Å (3 O)", "other_H_Å": 2.424, "Bader_charge_e": -0.38}]}, "search": "31 relaxations at neighbouring places, 21 NEBs and 32 saddles", "ionising": "It can give electrons to the conduction band, as it becomes one H on metal and a hydroxyl. In r²SCAN the lowest such way found has its top 3.15 eV over the start. That is only an upper bound, and has no rate, since the band lies well over its true edge at this k-point.", "hops": [{"hop": "from two H on metals to one H on metal and a hydroxyl", "saddles_on_the_way": 1, "H_moves_Å": [0.43, 2.26], "film's_change": {"furthest_move": "Ga by 0.71 Å", "move_over_0.5_Å": "3 Ga, 1 In and 2 O", "bonds_broken": "1 In–O and 2 Ga–O", "bonds_made": "1 In–O"}, "saddle": {"its_unstable_mode_moves_most": "H", "hydrogen": [{"nearest_O_Å": 2.486, "its_metals": "Ga at 1.56 Å (3 O)", "other_H_Å": 2.84, "Bader_charge_e": -0.43}, {"nearest_O_Å": 1.321, "next_O_Å": 2.58, "between_those_O_Å": 2.87, "nearest_O's_metals": "Ga at 1.84 Å (4 O), Ga at 1.99 Å (5 O)", "its_metals": "Ga at 1.82 Å (3 O)", "other_H_Å": 2.84, "Bader_charge_e": 0.15}], "atoms_within_3.5_Å_of_the_moving_H_xyz": "H 0.00 0.00 0.00; O -0.45 0.11 1.24; Ga 1.00 0.00 -1.52; Ga -1.25 -1.93 -0.69; Ga 1.07 -0.32 2.20; O 2.40 -0.05 0.94; Ga -1.86 1.51 1.18; O -2.24 -0.64 -1.44; O -0.57 2.69 0.41; H 0.08 -2.58 -1.19; O 1.71 1.83 -1.39; O -1.65 -2.42 1.04; Ga 0.13 2.89 -1.26; O 2.40 -1.15 -2.00; O -1.19 2.20 -2.36", "imaginary_wavenumber_cm⁻¹": 1202}, "end": {"hydrogen_is": "one H on metal and a hydroxyl", "hydrogen": [{"nearest_O_Å": 2.515, "its_metals": "Ga at 1.66 Å (2 O), In at 2.02 Å (5 O)", "other_H_Å": 4.396, "Bader_charge_e": -0.49}, {"nearest_O_Å": 0.977, "next_O_Å": 1.86, "between_those_O_Å": 2.76, "nearest_O's_metals": "Ga at 1.85 Å (4 O), Ga at 2.05 Å (5 O)", "other_H_Å": 4.396, "Bader_charge_e": 0.6}], "trapped_electrons": {"of_the_highest_filled_level": "Ga with 3 O has 21% (and gains 0.65 e), Ga with 2 O has 16% (and gains 0.69 e)", "closest_of_those_metals": "Ga–Ga at 2.45 Å, against 3.06 in the perfect film"}}, "end_over_the_start_eV": {"r²SCAN": 0.22, "HSE06": 0.14, "DD-PBE0": 0.15, "HISS": 0.18, "HSE06, relaxed": 0.16}, "barrier_eV": {"r²SCAN": 1.04, "HSE06": 1.07, "DD-PBE0": 1.12, "HISS": 1.29, "HSE06, relaxed": 1.08}, "barrier's_range_across_methods": {"eV": 0.25, "percent_of_their_mean": 22}, "zero-point_change_eV": -0.1, "rates": {"100 °C": {"prefactor_THz": 840.0, "log10_of_the_rate_per_second": {"r²SCAN": 0.9, "HSE06": 0.5, "DD-PBE0": -0.2, "HISS": -2.5, "HSE06, relaxed": 0.4}, "range_in_decades": 3.4, "H's_rate_over_D's": 4.1}, "250 °C": {"prefactor_THz": 240.0, "log10_of_the_rate_per_second": {"r²SCAN": 4.4, "HSE06": 4.1, "DD-PBE0": 3.6, "HISS": 2.0, "HSE06, relaxed": 4.0}, "range_in_decades": 2.4, "H's_rate_over_D's": 2.4}, "400 °C": {"prefactor_THz": 140.0, "log10_of_the_rate_per_second": {"r²SCAN": 6.4, "HSE06": 6.1, "DD-PBE0": 5.8, "HISS": 4.5, "HSE06, relaxed": 6.1}, "range_in_decades": 1.9, "H's_rate_over_D's": 1.9}}}, {"hop": "from two H on metals to H₂", "saddles_on_the_way": 2, "H_moves_Å": [1.06, 2.74], "film's_change": {"furthest_move": "Ga by 1.19 Å", "move_over_0.5_Å": "1 Ga", "bonds_broken": "1 Ga–O", "bonds_made": "1 Ga–O"}, "saddle": {"its_unstable_mode_moves_most": "H", "hydrogen": [{"nearest_O_Å": 2.387, "its_metals": "Ga at 1.88 Å (5 O), In at 2.18 Å (5 O)", "other_H_Å": 1.223, "Bader_charge_e": -0.39}, {"nearest_O_Å": 2.397, "its_metals": "Ga at 1.73 Å (3 O), Ga at 1.90 Å (3 O)", "other_H_Å": 1.223, "Bader_charge_e": -0.25}], "atoms_within_3.5_Å_of_the_moving_H_xyz": "H 0.00 0.00 0.00; H 0.13 -1.20 -0.22; Ga -1.28 0.64 0.96; Ga 0.81 1.63 -0.56; O 2.18 0.49 -0.87; Ga 1.92 -1.48 -0.73; O -2.54 1.06 -0.27; O 2.34 -1.32 1.16; O -1.95 -0.62 2.13; O 0.25 1.72 -2.40; In -1.17 -2.18 -1.66; O 0.80 -1.71 -2.45; O -1.54 -0.27 -2.69; O -0.85 1.79 2.41; O 2.00 1.56 1.95; O -2.74 -1.99 -0.38; O -0.52 -3.09 1.42", "imaginary_wavenumber_cm⁻¹": 904}, "end": {"hydrogen_is": "H₂", "hydrogen": [{"nearest_O_Å": 1.747, "other_H_Å": 0.777, "Bader_charge_e": 0.14}, {"nearest_O_Å": 2.389, "its_metals": "In at 2.43 Å (5 O)", "other_H_Å": 0.777, "Bader_charge_e": -0.19}], "trapped_electrons": {"of_the_highest_filled_level": "Ga with 3 O has 20% (and gains 0.61 e), Ga with 3 O has 16% (and gains 0.58 e)", "closest_of_those_metals": "Ga–Ga at 2.46 Å, against 3.06 in the perfect film"}}, "end_over_the_start_eV": {"r²SCAN": 0.27, "HSE06": 0.27, "DD-PBE0": 0.3, "HISS": 0.38, "HSE06, relaxed": 0.28}, "barrier_eV": {"r²SCAN": 1.44, "HSE06": 1.48, "DD-PBE0": 1.53, "HISS": 1.65, "HSE06, relaxed": 1.5}, "barrier's_range_across_methods": {"eV": 0.21, "percent_of_their_mean": 14}, "zero-point_change_eV": -0.11, "rates": {"100 °C": {"prefactor_THz": 120.0, "log10_of_the_rate_per_second": {"r²SCAN": -5.4, "HSE06": -5.9, "DD-PBE0": -6.6, "HISS": -8.2, "HSE06, relaxed": -6.2}, "range_in_decades": 2.8, "H's_rate_over_D's": 3.7}, "250 °C": {"prefactor_THz": 40.0, "log10_of_the_rate_per_second": {"r²SCAN": -0.2, "HSE06": -0.7, "DD-PBE0": -1.1, "HISS": -2.3, "HSE06, relaxed": -0.8}, "range_in_decades": 2.0, "H's_rate_over_D's": 2.5}, "400 °C": {"prefactor_THz": 25.0, "log10_of_the_rate_per_second": {"r²SCAN": 2.6, "HSE06": 2.3, "DD-PBE0": 2.0, "HISS": 1.1, "HSE06, relaxed": 2.2}, "range_in_decades": 1.6, "H's_rate_over_D's": 2.0}}}, {"hop": "H moves among the metals", "saddles_on_the_way": 2, "H_moves_Å": [1.83, 3.78], "film's_change": {"furthest_move": "Ga by 0.86 Å", "move_over_0.5_Å": "1 Ga and 1 In", "bonds_broken": "1 In–O", "bonds_made": "1 In–O"}, "saddle": {"its_unstable_mode_moves_most": "H", "hydrogen": [{"nearest_O_Å": 2.716, "its_metals": "Ga at 1.66 Å (3 O), Ga at 1.79 Å (3 O)", "other_H_Å": 2.48, "Bader_charge_e": -0.46}, {"nearest_O_Å": 2.295, "its_metals": "Ga at 1.58 Å (3 O), Ga at 2.12 Å (5 O)", "other_H_Å": 2.48, "Bader_charge_e": -0.44}], "atoms_within_3.5_Å_of_the_moving_H_xyz": "H 0.00 0.00 0.00; Ga 0.49 -1.32 -0.71; Ga 0.23 1.78 1.14; O -0.82 0.54 2.07; O -0.65 -0.84 -2.16; O -1.21 2.06 -0.33; O 1.60 0.46 1.78; H 2.08 -0.65 -1.19; Ga 0.31 -0.90 2.35; O 0.89 -2.18 0.99; In -2.15 0.39 -1.38; O 1.59 2.82 0.34; O 0.90 2.29 -2.41; O -0.04 -3.14 -1.49", "imaginary_wavenumber_cm⁻¹": 158}, "end": {"hydrogen_is": "two H on metals", "hydrogen": [{"nearest_O_Å": 2.391, "its_metals": "Ga at 1.53 Å (3 O)", "other_H_Å": 3.78, "Bader_charge_e": -0.37}, {"nearest_O_Å": 2.451, "its_metals": "Ga at 1.62 Å (3 O), In at 2.14 Å (5 O)", "other_H_Å": 3.78, "Bader_charge_e": -0.46}]}, "end_over_the_start_eV": {"r²SCAN": 1.1, "HSE06": 1.14, "DD-PBE0": 1.17, "HISS": 1.29, "HSE06, relaxed": 1.15}, "barrier_eV": {"r²SCAN": 1.67, "HSE06": 1.76, "DD-PBE0": 1.81, "HISS": 2.01, "HSE06, relaxed": 1.77}, "barrier's_range_across_methods": {"eV": 0.33, "percent_of_their_mean": 18}, "zero-point_change_eV": -0.06, "rates": {"100 °C": {"prefactor_THz": 3.4, "log10_of_the_rate_per_second": {"r²SCAN": -10.1, "HSE06": -11.2, "DD-PBE0": -11.9, "HISS": -14.6, "HSE06, relaxed": -11.4}, "range_in_decades": 4.5, "H's_rate_over_D's": 1.4}, "250 °C": {"prefactor_THz": 2.4, "log10_of_the_rate_per_second": {"r²SCAN": -3.7, "HSE06": -4.6, "DD-PBE0": -5.1, "HISS": -7.0, "HSE06, relaxed": -4.7}, "range_in_decades": 3.2, "H's_rate_over_D's": 1.3}, "400 °C": {"prefactor_THz": 2.0, "log10_of_the_rate_per_second": {"r²SCAN": -0.2, "HSE06": -0.9, "DD-PBE0": -1.3, "HISS": -2.7, "HSE06, relaxed": -1.0}, "range_in_decades": 2.5, "H's_rate_over_D's": 1.3}}}]}], "note_on_the_runs": "A run of rough relaxations has up to four, with the time of all and the steps of the longest.", "run_times": ["rough r²SCAN relaxations of a search, in our DFT code, 8 runs (181 atoms): 528 to 1,913 s each on 4 vCPUs (AMD EPYC, Intel Xeon).", "rough r²SCAN bands, with their saddles and descents, in our DFT code, 21 runs (181 atoms): 785 to 9,223 s each on 4 vCPUs (AMD EPYC, Intel Xeon).", "r²SCAN saddle search and single point, in our DFT code, 4 runs (181 atoms): 333 to 654 s each on 8 vCPUs (AMD EPYC, Intel Xeon).", "single points in HSE06, DD-PBE0, HISS, with the search for lower states, in our DFT code, 6 runs (181 atoms): 40 to 62 s each on one H100.", "HSE06 saddle search and single point, in our DFT code, 3 runs (181 atoms): 34 to 54 s each on one H100.", "r²SCAN relaxation and single point, in our DFT code, 3 runs (181 atoms): 490 to 615 s each on 8 vCPUs (Intel Xeon).", "HSE06 relaxation and single point, in our DFT code, 3 runs (181 atoms): 24 to 43 s each on one H100.", "the whole cell's rough r²SCAN force constants, by finite differences, in our DFT code, 4 runs (181 atoms): 208 to 278 s each on one H100."]}